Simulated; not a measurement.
{"material": "amorphous Y₄₂Al₃₂Si₂₆ oxide", "family": "silicate, aluminate and oxynitride glasses", "design": {"Al": 32, "Mg": 0, "Sr": 0, "La": 0, "Y": 42, "Sc": 0, "Ta": 0, "Ti": 0, "nitrogen": 0}, "nominal_atomic_percent": {"Y": 15.97, "Al": 12.17, "Si": 9.89, "O": 61.98}, "method": "One small cell of this glass, which a learned potential quenched from the melt. r²SCAN in the DFT code relaxed the atoms without spin, in a cell whose volume the potential had set, and HSE06 was run on the result. A gap lies between a cell's highest filled and lowest empty levels at Γ, so tail and defect states count. The formation energy is from the elements' crystals and O₂ and N₂ molecules, with no correction. The quench is many orders of magnitude faster than any real melt's, and the glass has no hydrogen or pores, so a deposited film may be denser or lighter. This composition may crystallise or unmix when it is really melted.", "check_against_measurements": "None of these values has been checked against measurements.", "atoms_in_the_cell": {"Al": 10, "O": 49, "Si": 8, "Y": 12}, "shows_crystalline_order": false, "formation_energy_ev_per_atom": -3.348, "r2scan_gap_ev": 4.69, "hse06_gap_ev": 5.712, "relaxation": {"converged": true, "steps": 6, "energy_change_ev": -0.068, "largest_force_left_ev_per_angstrom": 0.027}, "structure_from_the_learned_potential": {"cubic_cell_side_angstrom": 10.088, "positions_angstrom": {"Al": [[2.715, 6.207, 4.106], [0.08, 5.253, 3.2], [2.723, 5.675, 9.32], [5.158, 9.639, 0.083], [1.7, 2.505, 4.68], [5.048, 3.815, 3.686], [8.505, 7.766, 4.283], [7.503, 4.925, 4.868], [10.049, 7.982, 6.884], [2.855, 7.371, 6.883]], "O": [[3.945, 4.963, 4.351], [1.674, 7.006, 9.806], [9.591, 6.324, 7.369], [4.558, 2.729, 2.439], [0.242, 1.534, 4.961], [2.075, 6.248, 5.767], [2.349, 2.208, 0.851], [4.469, 3.105, 8.497], [4.183, 8.45, 6.547], [5.605, 6.686, 2.075], [3.307, 7.878, 3.849], [7.71, 1.307, 5.551], [5.97, 8.922, 8.52], [6.546, 5.357, 6.304], [2.453, 1.501, 3.413], [6.661, 4.397, 3.378], [9.598, 3.009, 7.696], [8.804, 5.992, 4.187], [6.887, 7.921, 4.798], [5.843, 0.587, 3.879], [5.971, 6.287, 9.664], [7.066, 2.717, 8.178], [9.921, 8.352, 5.156], [6.26, 3.446, 0.533], [8.83, 2.52, 10.073], [3.704, 5.502, 0.638], [8.811, 8.505, 2.699], [4.213, 0.38, 1.533], [1.219, 9.654, 1.573], [4.158, 8.159, 0.363], [1.561, 8.393, 7.489], [5.976, 1.124, 9.835], [8.151, 4.956, 9.101], [6.529, 9.229, 1.422], [5.423, 2.825, 5.175], [1.035, 4.071, 4.121], [9.442, 4.931, 1.651], [8.57, 1.866, 3.017], [0.793, 0.789, 9.083], [8.703, 8.759, 7.698], [1.282, 6.519, 3.081], [1.535, 4.471, 8.826], [8.328, 7.371, 0.352], [3.789, 0.091, 8.659], [8.705, 10.07, 0.524], [8.686, 3.632, 5.158], [2.34, 3.028, 6.294], [3.623, 6.091, 7.867], [5.422, 0.655, 6.607]], "Si": [[4.808, 6.684, 0.641], [8.847, 2.085, 4.63], [6.08, 1.313, 5.302], [4.828, 9.548, 7.522], [5.819, 2.65, 9.277], [8.456, 3.42, 8.765], [3.354, 1.682, 2.033], [8.117, 8.732, 1.226]], "Y": [[1.298, 8.752, 3.461], [6.588, 1.543, 1.917], [4.51, 4.435, 6.613], [9.986, 5.928, 9.842], [0.177, 1.471, 1.3], [2.064, 9.109, 9.709], [5.352, 8.474, 3.452], [0.513, 4.586, 6.447], [7.216, 5.268, 1.288], [2.237, 2.363, 8.568], [7.215, 6.959, 7.947], [8.763, 0.649, 8.454]]}}, "structure_relaxed_by_dft": {"cubic_cell_side_angstrom": 10.088, "positions_angstrom": {"Al": [[2.703, 6.194, 4.12], [0.072, 5.247, 3.22], [2.746, 5.653, 9.309], [5.163, 9.641, 0.081], [1.701, 2.504, 4.696], [5.047, 3.832, 3.684], [8.491, 7.777, 4.266], [7.504, 4.936, 4.862], [10.065, 7.98, 6.866], [2.851, 7.362, 6.868]], "O": [[3.954, 4.968, 4.385], [1.693, 6.99, 9.783], [9.595, 6.333, 7.392], [4.554, 2.723, 2.459], [0.241, 1.554, 5.025], [2.026, 6.262, 5.761], [2.369, 2.173, 0.848], [4.456, 3.129, 8.527], [4.187, 8.444, 6.566], [5.603, 6.7, 2.061], [3.29, 7.869, 3.874], [7.714, 1.294, 5.572], [5.971, 8.951, 8.526], [6.567, 5.381, 6.312], [2.437, 1.508, 3.414], [6.655, 4.425, 3.366], [9.564, 3.022, 7.695], [8.822, 5.999, 4.218], [6.864, 7.905, 4.746], [5.859, 0.595, 3.879], [5.966, 6.296, 9.647], [7.033, 2.758, 8.188], [9.911, 8.352, 5.136], [6.24, 3.46, 0.561], [8.802, 2.516, 10.078], [3.725, 5.507, 0.629], [8.812, 8.465, 2.66], [4.224, 0.368, 1.568], [1.217, 9.638, 1.561], [4.153, 8.161, 0.336], [1.57, 8.398, 7.477], [5.953, 1.149, 9.85], [8.16, 4.952, 9.137], [6.536, 9.225, 1.41], [5.451, 2.838, 5.17], [1.036, 4.068, 4.14], [9.423, 4.935, 1.679], [8.58, 1.836, 3.041], [0.787, 0.803, 9.077], [8.72, 8.773, 7.674], [1.296, 6.49, 3.055], [1.535, 4.45, 8.856], [8.326, 7.371, 0.315], [3.779, 0.112, 8.655], [8.709, 10.052, 0.483], [8.672, 3.631, 5.139], [2.345, 3.029, 6.307], [3.615, 6.068, 7.84], [5.396, 0.664, 6.592]], "Si": [[4.81, 6.694, 0.631], [8.847, 2.077, 4.651], [6.092, 1.322, 5.299], [4.821, 9.555, 7.527], [5.805, 2.674, 9.301], [8.436, 3.415, 8.778], [3.359, 1.673, 2.047], [8.123, 8.725, 1.198]], "Y": [[1.289, 8.7, 3.433], [6.598, 1.552, 1.921], [4.554, 4.433, 6.624], [10.018, 5.905, 9.882], [0.194, 1.445, 1.26], [2.066, 9.086, 9.696], [5.333, 8.495, 3.428], [0.498, 4.592, 6.438], [7.212, 5.283, 1.278], [2.26, 2.347, 8.555], [7.261, 6.96, 7.993], [8.77, 0.653, 8.411]]}}, "run_times": ["a learned potential's quench at 7 K/ps in LAMMPS, 4 melts to a run, 4 runs (397 to 400 atoms): 2,935 to 3,519 s each on 4 vCPUs (AMD EPYC, Intel Xeon).", "a learned potential's quench of 6 small cells in LAMMPS (79 atoms): 164 s on 4 vCPUs (Intel Xeon).", "r²SCAN relaxation, 6 runs (79 to 81 atoms): 19 to 61 s each on 16 vCPUs (AMD EPYC, Intel Xeon).", "r²SCAN single point, 6 runs (79 to 81 atoms): 6 to 23 s each on 16 vCPUs (AMD EPYC).", "HSE06 single point, 6 runs (79 to 81 atoms): 13 to 39 s each on 16 vCPUs (AMD EPYC, Intel Xeon)."]}